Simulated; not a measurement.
{"formula": "Ti20Si12C", "space_group": "P2/m", "property": "Bader charges", "method": {"name": "r²SCAN, with Bader's analysis of the density", "program": "our DFT code", "known_error": "In our tests on over 100 crystals, our DFT code's and VASP's mean charges of an element differed by 0.01 e in the median, and by about 0.3 e at most, in perchlorates, where our DFT code's match a calculation with all the electrons."}, "notes": ["Sites are numbered by element in the order of the structure's list, and are given only where an element's atoms differ by 0.05 e or more.", "A Bader charge is not an oxidation state: in a salt it's usually smaller, and in an alloy it also counts how the atoms share the space.", "Our own script averages the atoms' charges, and gives any maximum of the density on a bond between two like atoms of a non-metal or metalloid to those atoms.", "Electrons between the atoms, as in an electride, count as an atom's unless the density has a maximum there."], "values": {"mean_charges_e": {"Ti": 1.19, "Si": -1.82, "C": -1.99}, "charges_of_unlike_sites_e": {"Ti1": 1.12, "Ti2": 1.12, "Ti3": 1.12, "Ti4": 1.12, "Ti5": 1.32, "Ti6": 1.15, "Ti7": 1.32, "Ti8": 1.15, "Si1": -1.74, "Si2": -1.9, "Si3": -1.87, "Si4": -1.76}, "mean_basin_volumes_Å3": {"Ti": 11.0, "Si": 21.5, "C": 13.4}}, "structure": {"cell": {"a": 5.124, "b": 12.877, "c": 7.44, "beta": 90}, "sites": [["Ti", "2i", 0, 0.3319, 0], ["Ti", "2j", 0.5, 0.3351, 0], ["Ti", "2k", 0, 0.1653, 0.5], ["Ti", "2l", 0.5, 0.1686, 0.5], ["Ti", "2m", 0.2412, 0, 0.7604], ["Ti", "2n", 0.2522, 0.5, 0.2496], ["Ti", "4o", 0.2412, 0.12, 0.121], ["Ti", "4o", 0.251, 0.3758, 0.6231], ["Si", "2m", 0.2583, 0, 0.4008], ["Si", "2n", 0.2444, 0.5, 0.8913], ["Si", "4o", 0.2483, 0.3028, 0.3024], ["Si", "4o", 0.2538, 0.1989, 0.8015], ["C", "1a", 0, 0, 0]], "relaxed_in": "r²SCAN", "starting_structure": "a guess, made by putting other elements into another crystal's structure, and relaxing or resizing it with learned potentials"}, "ground_state": {"method": "r²SCAN", "program": "our DFT code", "energy_above_hull_meV_per_atom": 1, "magnetic_order": "none"}, "run_times": {"this_property": ["Our DFT code, r²SCAN single point with Bader charges (33 atoms, 180 k-points): 55 s on 16 vCPUs (AMD EPYC)."]}}